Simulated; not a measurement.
{"reaction": "MgCp2 + HI → MgCpI + CpH", "what": "Protolysis in the gas: the I of HI takes the place of Cp on Mg, and that leaves with its H.", "abbreviations": {"CpH": "cyclopentadiene, C5H6", "Cp": "cyclopentadienyl, C5H5"}, "about": "One reaction of two uncharged molecules in the gas. The first is a precursor for atomic layer or chemical vapour deposition, a fragment of one or the product of its earlier exchanges, and the other a co-reactant, etchant, by-product or radical that it may meet. Such reactions run where doses overlap, and are only analogues of those on a surface. The reaction was listed by rule, so the same pair may react faster in another way, and its molecules may never have been made. Each is taken as a monomer, though some, such as BH3 and many of Al's, dimerise. Formulas show which atoms are joined, and no multiple bonds.", "method": {"program": "PySCF 2.15.1, in Gaussian basis sets with density fitting. Elements beyond Kr have scalar-relativistic core potentials, and lighter ones no relativity.", "search": "The learned potential OrbMol-v2 searched each molecule's shapes, conformers and spins. It sought the path from random guesses with the bonds half made, and by drawing the free molecules together, and followed each saddle down on both sides. Isomers of one complex are taken to interconvert freely.", "structures": "The lowest few forms of each molecule and the lowest path's saddles were relaxed in ωB97X-D3(BJ), in def2-TZVP with def2-SVP on C and H. So were that path's intermediates, and the reactants' complex and the deepest one where the potential binds them by over 34 kJ/mol, in one whole spin. That functional also gave the harmonic vibrations (by finite differences), the dipoles, the Mayer bond orders and the Hirshfeld charges, whose free atoms are spherical, spin-restricted Hartree–Fock ones.", "energies": "Single points on those structures in def2-TZVPD, with no counterpoise correction. ωB97M-V is the main method, and each molecule has the spin that is lowest in it. Open shells are unrestricted, and so is a singlet saddle, pair's complex or molecule with a partly filled d shell, where ωB97X-D3(BJ) finds that lower. Those states were tested for stability only in that functional, from which the others start. The d⁰ molecules of Cr, Ru and Os were tested too, unless a doubt says otherwise, but are taken as open shells only where all four functionals prefer that by 8 kJ/mol or more, since exact exchange favours it. Other singlet molecules are restricted and untested. r²SCAN has no exact exchange, and usually puts barriers too low. Spin–orbit coupling is left out, but for the levels of free O, OH and halogen atoms, which are from separate first-order PBE0 runs in our DFT code.", "CCSD(T)": "On restricted Hartree–Fock orbitals with a frozen core, in def2-TZVPP, plus MP2's change on going to def2-QZVPP. It isn't extrapolated to a complete basis. Transition metals' outer s and p shells, and the d shells of Ga to Br and In to I, are correlated in these valence bases with no counterpoise correction, which overbinds their saddles and complexes (by up to 26 kJ/mol, or 39%, in a few tests in MP2).", "thermal_terms": "Ideal gases at 1 bar, of rigid rotors with unscaled harmonic vibrations, each in one conformer. The entropy of modes under about 100 cm⁻¹ is damped by Grimme's formula. All the methods share these terms.", "rates": "Transition-state theory from the free reactants over each saddle, with Eckart's tunnelling. That is in series with their meeting, as hard spheres 5 Å across, and with the products' parting, by detailed balance with such a meeting (or for a single product, with its falling apart at kT/h). They're forward rates, in the limit of high pressure, with any complex in a steady state. An error of 10 kJ/mol changes one eightfold at 300 °C. The shared entropies' error can be tenfold too, and isn't in the spread."}, "known_errors": ["Against measurements on small molecules, ωB97M-V missed three of our five marks. Its reaction enthalpies are off by 7 kJ/mol on average (8%) in 27 cases with no transition metal, which passed, and by 20 (24%) in 14 with one, which missed. Its 16 rates of abstraction are off threefold on average, which passed. Its 12 other rates are off twentyfold, and their changes between like cases by 106%, which missed. The worst are its only two of transition metals: Ti(NMe2)4 with NH3 is ten million times too slow, for no known reason, and Fe(CO)4 with H2, which changes spin, 20,000 times too fast. Its 20 activation energies are off by 7 kJ/mol (42%), which missed. In that order CCSD(T), which lacks that Ti case, is off by 6%, 16%, elevenfold, eightfold and 21%. Four more cases have no calculated rate. Nearly all the rates are of silanes and germanes, and none is of Mo, W, Ru, Rh or Ir, nor of an exchange between centres, a silylation, an addition to an oxo or a transfer of O.", "In 47 random cases with a rate, most of them small, a separate search from other random starts gave one over ten times higher in 1 (2%), by 300,000 times, and over ten times lower in 2.", "DFT refines only the potential's lowest saddle for a stage, unless that fails. "], "molecules": {"MgCp2": {"spin": "singlet", "reacting_bonds": ["Mg–C 2.32 Å, order 0.27; summed over that group's 5 donor atoms, 1.33"], "charges_e": ["Mg +0.49"], "dipole_D": 0.0, "symmetry_number": 10}, "HI": {"spin": "singlet", "reacting_bonds": ["H–I 1.61 Å, order 0.99"], "dipole_D": 0.51, "symmetry_number": 1}, "MgCpI": {"spin": "singlet", "reacting_bonds": ["Mg–I 2.52 Å, order 0.99"], "charges_e": ["Mg +0.50"], "dipole_D": 2.95, "symmetry_number": 5}, "CpH": {"spin": "singlet", "reacting_bonds": ["H–C 1.11 Å, order 0.92"], "dipole_D": 0.49, "symmetry_number": 2}}, "reaction_enthalpy_at_298_K_kJ_mol": {"ωB97M-V": -50.4, "PW6B95-D3(BJ)": -45.7, "PBE0-D3(BJ)": -51.1, "r²SCAN-D4": -44.6, "CCSD(T)": -38.4, "range": "12.7 kJ/mol, 28% of their mean size", "signs": "agree"}, "of_which_zero_point_kJ_mol": 12.3, "reaction_entropy_at_298_K_J_mol_K": 31.2, "ωB97M-V_reaction_free_energy_at_1_bar_kJ_mol": {"100 °C": -62.1, "200 °C": -65.2, "300 °C": -68.1, "400 °C": -70.9}, "paths": [{"whole_spin": "singlet", "tries": 184, "path": "The lowest found. A lower one may exist.", "stages": [{"saddle_between": "the reactants' complex and the products' complex, by descents in DFT", "imaginary_mode_cm-1": "141i", "enthalpy_over_the_free_reactants_at_298_K_kJ_mol": {"ωB97M-V": 35.1, "PW6B95-D3(BJ)": 25.5, "PBE0-D3(BJ)": 15.7, "r²SCAN-D4": 16.2, "range": "19.4 kJ/mol, 84% of their mean size", "signs": "agree"}, "of_which_zero_point_kJ_mol": -1.1, "entropy_at_298_K_J_mol_K": -128.9, "parting": ["Mg–C 2.32 Å, order 0.28; summed over that group's 5 donor atoms, 1.07", "H–I 1.70 Å, order 0.74"], "forming": ["Mg–I 3.06 Å, order 0.27", "H–C 1.75 Å, order 0.15"], "charge_on_the_first_reactants_atoms_e": -0.01, "structure_Å": "Mg 0.00 0.00 0.00; C 2.02 1.08 -0.36; H 1.93 2.16 -0.24; C 1.70 0.33 -1.54; H 1.32 0.75 -2.48; C 1.98 -1.02 -1.30; H 1.85 -1.84 -2.01; C 2.48 -1.14 0.03; H 2.96 -2.03 0.46; C 2.50 0.17 0.61; H 2.84 0.42 1.61; C -1.89 0.64 -1.27; H -2.01 0.35 -2.31; C -1.31 1.84 -0.79; H -0.89 2.63 -1.41; C -1.36 1.83 0.62; H -1.01 2.62 1.29; C -1.98 0.61 1.03; H -2.19 0.31 2.06; C -2.31 -0.12 -0.14; H -2.81 -1.09 -0.17; I -0.21 -2.57 1.65; H 1.17 -1.94 0.89"}], "lowest_complexes_found": [{"what": "the products' complex", "enthalpy_over_the_free_reactants_at_298_K_kJ_mol": {"ωB97M-V": -85.7, "PW6B95-D3(BJ)": -81.9, "PBE0-D3(BJ)": -86.6, "r²SCAN-D4": -78.3, "range": "8.3 kJ/mol, 10% of their mean size", "signs": "agree"}, "entropy_at_298_K_J_mol_K": -108.4, "parting": ["Mg–C 2.64 Å, order 0.15; summed over that group's 5 donor atoms, 0.27", "H–I 3.13 Å, order 0.00"], "forming": ["Mg–I 2.57 Å, order 0.90", "H–C 1.10 Å, order 0.90"], "charge_on_the_first_reactants_atoms_e": 0.3}]}], "rates": {"°C": [100, 200, 300, 400], "log10_rate_constant_cm3_per_molecule_and_s": {"ωB97M-V": [-18.1, -17.0, -16.2, -15.7], "PW6B95-D3(BJ)": [-16.8, -15.9, -15.3, -14.9], "PBE0-D3(BJ)": [-15.4, -14.8, -14.4, -14.1], "r²SCAN-D4": [-15.5, -14.9, -14.5, -14.2], "range": [2.7, 2.2, 1.8, 1.6]}, "ωB97M-V_log10_chance_per_collision": [-8.6, -7.5, -6.7, -6.2], "ωB97M-V_limited_at_300_°C_by": "a saddle", "ωB97M-V_tunnelling_factor_at_the_highest_saddle": [1.0, 1.0, 1.0, 1.0]}, "run_times": ["search over shapes, conformers and spins, with the learned potential OrbMol-v2, 4 runs (2 to 21 atoms): 7 to 115 s each on 4 vCPUs (AMD EPYC, Intel Xeon).", "ωB97X-D3(BJ) relaxations and vibrations, and single points in four functionals, in PySCF, 2 runs (12 to 21 atoms): 305 to 1,475 s each on 8 vCPUs (AMD EPYC).", "ωB97X-D3(BJ) relaxations and vibrations, and single points in four functionals, in PySCF, 2 runs (2 to 11 atoms): 11 to 154 s each on 4 vCPUs (AMD EPYC).", "search for a reaction's path, with the learned potential OrbMol-v2, 2 runs (23 atoms): 810 to 1,308 s each on 16 vCPUs (AMD EPYC, Intel Xeon).", "ωB97X-D3(BJ) saddle search and vibrations, and single points in four functionals, in PySCF (23 atoms): 5,262 s on 8 vCPUs (AMD EPYC).", "ωB97X-D3(BJ) relaxation of a complex, its vibrations, and single points in four functionals, in PySCF (23 atoms): 2,649 s on 8 vCPUs (AMD EPYC).", "CCSD(T) in a triple-zeta basis, and MP2 in that and a quadruple-zeta one, in PySCF (21 atoms): 6,160 s on 32 vCPUs (Intel Xeon).", "CCSD(T) in a triple-zeta basis, and MP2 in that and a quadruple-zeta one, in PySCF (2 atoms): 5 s on 4 vCPUs (AMD EPYC).", "CCSD(T) in a triple-zeta basis, and MP2 in that and a quadruple-zeta one, in PySCF (12 atoms): 834 s on 16 vCPUs (AMD EPYC).", "CCSD(T) in a triple-zeta basis, and MP2 in that and a quadruple-zeta one, in PySCF (11 atoms): 295 s on 8 vCPUs (AMD EPYC)."]}